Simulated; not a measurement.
{"formula": "Ba2AlSe4", "space_group": "P2_1/m", "property": "plasma frequency and Fermi velocity", "method": {"name": "r²SCAN+rVV10", "program": "The DFT code and BoltzTraP2 26.3.1", "known_error": "In our tests on 28 metals, its plasma frequencies missed the measured ones by 13% in the median and were mostly too high, most of all in the magnets Fe and FeSn, at 1.7 and 2.6 times the measured."}, "notes": ["BoltzTraP2 interpolated the bands from 384 irreducible k-points. The sums over the Fermi surface are at 300 K, without spin–orbit coupling. The plasma frequency is Drude's, unscreened. All electrons are taken to have one mean free path λ, which isn't calculated. Correlations that make electrons heavier are left out."], "caution": "Some of these results are doubtful; see the notes after them.", "structure": {"cell": {"a": 7.403, "b": 6.277, "c": 9.412, "beta": 108.13}, "sites": [["Ba", "2e", 0.2068, 0.25, 0.4263], ["Ba", "2e", 0.2747, 0.25, 0.9474], ["Al", "2e", 0.7444, 0.25, 0.8044], ["Se", "2e", 0.8864, 0.25, 0.0647], ["Se", "2e", 0.9276, 0.25, 0.6388], ["Se", "4f", 0.4916, 0.5108, 0.7285]], "relaxed_in": "r²SCAN+rVV10", "starting_structure": "a guess, made by putting other elements into a known structure and scaling its cell"}, "values": {"plasma_frequency_eV": 3.01, "rms_fermi_velocity_1e5_m_per_s": 11.9, "resistivity_times_mean_free_path_1e-16_ohm_m2": 64.1, "lowest_plasma_frequency_eV": 0.09, "highest_plasma_frequency_eV": 5.22, "resistivity_times_mean_free_path_along_best_axis_1e-16_ohm_m2": 21.4, "resistivity_times_mean_free_path_along_worst_axis_1e-16_ohm_m2": null}, "ground_state": {"method": "r²SCAN+rVV10", "program": "dft", "energy_above_hull_meV_per_atom": 44, "magnetic_order": "none"}, "notes_on_the_results": {"notes": ["The plasma frequency is 5.22 eV along b, 0.11 at 7° from the normal to the ab plane and 0.09 at 7° from a, with a root mean square of 3.01. On their own k-mesh, these sums have 0.073 states per eV and atom at the Fermi level.", "The resistivity times λ is 21.4 × 10⁻¹⁶ Ω m² along b, 46000 at 6° from the normal to the ab plane and 79000 at 6° from a, with a harmonic mean of 64.1. A product of over 999 isn't given as a value, since it is only rough, and the k-mesh's noise can make it far too low.", "A plasma frequency under 0.2 eV may be mostly the k-mesh's noise.", "Its free electrons move almost only along one direction. Such a metal often opens a gap by a Peierls distortion, which needs a larger cell or less symmetry than the relaxation allows.", "The remaining notes are on the crystal's structure and ground state.", "The crystal lies 44 meV per atom above another structure of this formula, one built by analogy with a form of Ba₂GaSe₄, in space group P2_1/c."]}, "run_times": {"this_property": ["r²SCAN+rVV10 single point with band energies, 5 runs (14 atoms, 120 k-points): from 18 s (bands at 63 k-points) to 37 s (bands at 384 k-points) on 16 vCPUs (AMD EPYC), summing to 2.5 min.", "BoltzTraP2, band interpolation and Boltzmann transport, 3 runs (14 atoms, 3 bands): from 2 s (63 irreducible k-points) to 3 s (384 irreducible k-points) on 4 vCPUs (AMD EPYC), summing to 7 s.", "Together these used 41 vCPU-minutes."]}}